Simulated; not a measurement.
{"title": "Te (adatom) + Si (top layer) → Te (top layer) + Si (adatom), on Si(001)-2×1", "sort": "incorporation of an adatom", "process": "epitaxy on Si from the vapour, or its doping, pretreatment or contamination", "equation": "Te (adatom) + Si (top layer) → Te (top layer) + Si (adatom)", "surface": "Si(001)-2×1: rows of dimers, eight to a cell. It is clean.", "series": [{"series": "incorporation of an adatom, as the dopant changes (crystal: Si; face: (001)-2×1; cover: none)", "what_changes": "the dopant", "here": "Te"}, {"series": "incorporation of an adatom, as the crystal changes (dopant: Te; face: (001)-2×1; cover: none)", "what_changes": "the crystal", "here": "Si"}, {"series": "incorporation of an adatom, as the strain changes (dopant: Te; crystal: Si; face: (001)-2×1; cover: none)", "what_changes": "the strain", "here": "none"}, {"series": "incorporation of an adatom, as the top layers change (dopant: Te; crystal: Si; face: (001)-2×1; cover: none)", "what_changes": "the top layers", "here": "the crystal's own"}], "method": {"slab": "The slab has 7 atomic layers, and was built at the bulk's r²SCAN+rVV10 lattice constants. Its lowest two layers are held, as is the underside's ending of H. The top's reconstruction and cover were chosen, and weren't tested against others. For this record DFT relaxed all but the 64 held atoms of the slab's 145 (Si₁₁₂H₃₂Te), in a periodic cell of 15.37 by 15.37 Å at 90° (2.36 nm²) that is 25 Å high.", "dft": "Plane-wave PAW DFT in our DFT code, with a cutoff of 510 eV (around which the plane waves fade out), the single k-point (0.25, 0.25), Gaussian smearing of 0.02 eV and a dipole correction. Structures were converged on r²SCAN+rVV10's own forces, to 0.03 eV/Å unless a doubt says otherwise, by our optimiser, in which a learned potential only chooses the next point. Each energy is then a single point with a search for lower electronic states, magnetic ones included. The values in HSE06-D3(BJ), rev-vdW-DF2 and RPBE are such single points on r²SCAN+rVV10's structures, and not those methods' own minima or saddles. RPBE has no dispersion term, so can put a state that dispersion binds, as it does a large adsorbed molecule, far too high.", "search": "Where a state's sites or forms were searched, that was done with the potential PET-MAD (PET-MAD-S 1.6, learned from r²SCAN without spin), with D3(BJ) added. DFT relaxed the lowest few, and its lowest is given, passing over any that were seen to have split or swapped atoms. A lower form may exist."}, "known_errors": ["This sort of energy hasn't been checked against measurements.", "On our structures, mostly of non-metals, VASP's single points repeated 133 of r²SCAN+rVV10's barriers to 0.008 eV on average (1% of their mean size), and 159 reaction energies to 0.012 eV (1%). A finer k-mesh moved such values by under 0.01 eV on average (under 1%), and by 0.17 eV at most.", "Energies are electronic ones, extrapolated to no smearing, with no zero-point, thermal or entropy terms and no spin–orbit coupling. They hold for this slab and coverage, and the slab's size wasn't varied for this case."], "values": [{"quantity": "incorporation energy", "definition": "The change in energy as an adatom of Te and one Si atom of the top layer swap roles, which is negative where that is favoured. Each adatom is in the lowest place that was found near the site, other than those in which it enters the lattice, which can be lower. No path between the two was calculated.", "eV": {"r²SCAN+rVV10": 0.42, "HSE06-D3(BJ)": 0.4, "rev-vdW-DF2": 0.32, "RPBE": 0.48}, "agreement": "The slab's 3 methods with dispersion agree on the sign, and span 0.10 eV, or 24% of r²SCAN+rVV10's value. RPBE, without dispersion, has the same sign as r²SCAN+rVV10."}], "notes": ["HSE06-D3(BJ)'s values are less sure, since the program warned of the state “Te as an adatom” and the state “Te in the top layer, and the Si atom that it displaced as an adatom nearby” (dispersion reference change)."], "states": {"about": "All of these are r²SCAN+rVV10's, unless a key names another method. An atom's number is its place in the cell, and a bonded neighbour is any atom within about 1.3 times the sum of the covalent radii, which at a saddle can be a mere contact. Bader's charges are left out where their basins were doubtful, and on a slab with covalent bonds between like atoms, where their signs can mislead. Löwdin's are on another scale, and are too positive by the electrons that their orbitals miss, as their mean shows. A slab's gap and edges are those of the whole thin slab at its k-points, surface states and underside included, so they aren't the material's own. Those points omit Γ, so they can overstate even the slab's gap, and serve only to compare states. The dipole is the whole cell's, and is positive where its positive end is on top.", "each": [{"state": "Te as an adatom", "formula": "Si₁₁₂H₃₂Te", "forms_relaxed_by_dft": 8, "bonded_neighbours_Å": {"Te145": "Si7 2.51, Si8 2.54", "Si11": "Si27 2.32, Si23 2.33, Si12 2.33"}, "loewdin_charges_e": {"Te145": -0.01, "Si11": 0.25, "mean of all atoms": 0.04}, "gap_eV": {"r²SCAN+rVV10": 0.64, "HSE06-D3(BJ)": 1.02}, "band_edges_from_the_vacuum_eV": {"r²SCAN+rVV10": {"highest_filled": -5.33, "lowest_empty": -4.69}, "HSE06-D3(BJ)": {"highest_filled": -5.51, "lowest_empty": -4.49}}, "dipole_e_Å": -0.28, "positions_Å": "Si7 8.53 3.84 14.85; Si8 10.86 3.84 14.83; Si11 8.75 7.74 14.56; Si12 10.96 7.69 15.28; Si23 7.78 5.78 13.77; Si27 7.80 9.73 13.82; Te145 9.67 3.84 17.08"}, {"state": "Te in the top layer, and the Si atom that it displaced as an adatom nearby", "formula": "Si₁₁₂H₃₂Te", "forms_relaxed_by_dft": 8, "bonded_neighbours_Å": {"Si145": "Si12 2.35, Si8 2.36, Si24 2.41", "Te11": "Si27 2.61, Si23 2.63, Si12 2.68"}, "loewdin_charges_e": {"Si145": 0.0, "Te11": 0.22, "mean of all atoms": 0.04}, "gap_eV": {"r²SCAN+rVV10": 0.59, "HSE06-D3(BJ)": 0.96}, "band_edges_from_the_vacuum_eV": {"r²SCAN+rVV10": {"highest_filled": -5.28, "lowest_empty": -4.69}, "HSE06-D3(BJ)": {"highest_filled": -5.44, "lowest_empty": -4.48}}, "dipole_e_Å": -0.3, "positions_Å": "Si8 10.57 3.99 14.98; Te11 8.16 7.67 15.24; Si12 10.82 7.51 15.06; Si23 7.77 5.56 13.73; Si24 11.49 5.77 13.55; Si27 7.79 9.77 13.73; Si145 11.97 5.64 15.91"}]}, "run_times": ["relaxations with the learned potential PET-MAD and D3(BJ), 2 runs (145 atoms): 309 to 515 s each on 8 vCPUs (AMD EPYC, Intel Xeon).", "r²SCAN+rVV10 relaxation in our DFT code, with the learned potential PET-MAD choosing the steps, 16 runs (145 atoms): 100 to 533 s each on 16 vCPUs (AMD EPYC, Intel Xeon).", "r²SCAN+rVV10 single point in our DFT code, with a search for lower electronic states, 16 runs (145 atoms): 136 to 529 s each on 16 vCPUs (AMD EPYC, Intel Xeon).", "rev-vdW-DF2 single point in our DFT code, with a search for lower electronic states, 2 runs (145 atoms): 97 to 304 s each on 16 vCPUs (Intel Xeon).", "RPBE single point in our DFT code, with a search for lower electronic states, 2 runs (145 atoms): 45 to 48 s each on 16 vCPUs (AMD EPYC).", "HSE06-D3(BJ) single point in our DFT code, with a search for lower electronic states, 2 runs (145 atoms): 694 to 972 s each on 16 vCPUs (AMD EPYC, Intel Xeon)."]}